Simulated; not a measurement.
{"property": "segregation of a dopant, solute or vacancy to a planar fault", "host": "Ge", "host_structure": "diamond-cubic", "fault": "extrinsic stacking fault on (1 1 1)", "guest": "Te on a site of Ge, neutral", "series": ["Guests on sites of Ge at the extrinsic stacking fault on (1 1 1) in diamond-cubic Ge"], "definition": "A segregation energy is that of the cell with the guest at a site, less that with it at the reference, 11.1 Å from the fault's middle. A negative one means that the fault binds the guest. The record is for this charge alone, which needn't be the stable one.", "method": "r²SCAN, with plane waves and PAW, in a fixed periodic cell of 168 sites, in which the faults lie 23 Å apart and the guest 13.9 Å from its images. The learned potential PET-MAD, which knows no charge, relaxed 24 starts, with the guest or its neighbours pushed off each site. r²SCAN relaxed every atom, from each ideal site, and from six pushes of the guest or a neighbour, shaken and without symmetry. The plane waves faded out smoothly about a cutoff of 360 eV, with Gaussian smearing of 0.01 eV, and energies are taken to zero width. The k-mesh was 2×2×1, shifted off Γ. The DFT code's search for lower electronic states ran on each final structure, and included magnetic ones. HSE06 and PBEsol repeated the main sites as single points on r²SCAN's structures, at 300 and 300 eV. The structures were scaled by 1.000 for PBEsol, which brings the pure host to that functional's own volume. There is no spin–orbit coupling, and no vibration or temperature. Neighbours are listed out to 3.00 Å, or to 1.22 times the nearest one's distance if that is more.", "known_errors": "No segregation energy has been checked against a measurement. Wider or longer cells moved ten guests' energies by 0.003 eV (3%) on average, and at most by 0.019. A search with about three times the starts, and harder shakes, changed one of 32 cases drawn at random by over 0.01 eV: an interstitial H, by 0.08. None of those guests had a lone pair.", "doubts": ["Some of these results are doubtful; see the notes after them."], "segregation_energy_on_the_site_nearest_the_fault's_middle_eV": {"r2SCAN": -0.252, "HSE06": -0.386, "PBEsol": -0.172}, "agreement": "The methods agree on the sign. They span 0.214, or 79% of their mean size.", "lowest_site_near_the_fault": {"height_ang": -5.35, "segregation_energy_eV": {"r2SCAN": -0.253, "HSE06": -0.39, "PBEsol": -0.17}}, "sites": [{"height_ang": -1.23, "segregation_energy_eV": {"r2SCAN": -0.252, "HSE06": -0.386, "PBEsol": -0.172}, "r2SCAN": {"without_the_guest": {"stacking": "cubic", "neighbours_ang": "1 Ge at 2.454, 3 Ge at 2.459", "bader_charge_e": 0.0}, "neighbours_ang": "1 Ge at 2.675, 2 Ge at 2.686", "move_off_the_site_ang": 0.2, "bader_charge_e": -0.22, "gap_on_a_mesh_that_misses_the_band_edges_eV": 0.76}}, {"height_ang": -2.05, "segregation_energy_eV": {"r2SCAN": -0.185, "HSE06": -0.168, "PBEsol": -0.184}, "r2SCAN": {"without_the_guest": {"stacking": "hexagonal", "neighbours_ang": "3 Ge at 2.459, 1 Ge at 2.480", "bader_charge_e": 0.0}, "neighbours_ang": "3 Ge at 2.743, 1 Ge at 2.781", "move_off_the_site_ang": 0.03, "bader_charge_e": -0.21, "gap_on_a_mesh_that_misses_the_band_edges_eV": 0.19}}, {"height_ang": -4.53, "segregation_energy_eV": {"r2SCAN": -0.148}, "r2SCAN": {"without_the_guest": {"stacking": "hexagonal", "neighbours_ang": "3 Ge at 2.459, 1 Ge at 2.480", "bader_charge_e": 0.0}, "neighbours_ang": "3 Ge at 2.747, 1 Ge at 2.770", "move_off_the_site_ang": 0.01, "bader_charge_e": -0.21, "gap_on_a_mesh_that_misses_the_band_edges_eV": 0.12}}, {"height_ang": -5.35, "segregation_energy_eV": {"r2SCAN": -0.253, "HSE06": -0.39, "PBEsol": -0.17}, "r2SCAN": {"without_the_guest": {"stacking": "cubic", "neighbours_ang": "4 Ge at 2.459", "bader_charge_e": 0.0}, "neighbours_ang": "3 Ge at 2.686", "move_off_the_site_ang": 0.2, "bader_charge_e": -0.22, "gap_on_a_mesh_that_misses_the_band_edges_eV": 0.74}}, {"height_ang": -8.63, "segregation_energy_eV": {"r2SCAN": -0.065}, "r2SCAN": {"without_the_guest": {"stacking": "cubic", "neighbours_ang": "4 Ge at 2.458", "bader_charge_e": 0.0}, "neighbours_ang": "1 Ge at 2.742, 3 Ge at 2.749", "move_off_the_site_ang": 0.0, "bader_charge_e": -0.21, "gap_on_a_mesh_that_misses_the_band_edges_eV": 0.16}}, {"height_ang": -11.08, "role": "the reference", "stands_at_eV": 0.0, "r2SCAN": {"without_the_guest": {"stacking": "cubic", "neighbours_ang": "4 Ge at 2.458", "bader_charge_e": 0.0}, "neighbours_ang": "3 Ge at 2.746, 1 Ge at 2.758", "move_off_the_site_ang": 0.01, "bader_charge_e": -0.2, "gap_on_a_mesh_that_misses_the_band_edges_eV": 0.1}}], "change_in_the_fault's_energy_for_each_percent_of_those_sites_mJ_per_m2": {"about": "It's an estimate for dilute guests spread at random, with no segregation. One part sums the energies on the 8 atomic planes of Ge nearest the fault, and is uncertain by about 6.0, from the reference alone. The other is from the clean intrinsic fault's energies in the DFT code under biaxial strains of ±2%, as each per cent changes the lattice by +0.304%, taken as alike along all axes.", "r2SCAN": -16.3, "its_parts": {"from_the_sites": -19.3, "from_the_lattice": 2.9}}, "relaxation_volume_at_the_reference_from_the_cell's_pressure_r2SCAN_ang3": 20.9, "clean_fault_r2SCAN": {"energy_mJ_per_m2": 72.2, "expansion_along_the_normal_ang": 0.045, "volume_for_each_site_ang3": 22.91}, "perfect_crystal_r2SCAN": {"space_group": "Fd-3m (227)", "unstrained_cell_to_which_the_indices_refer": {"a_ang": 5.677, "b_ang": 5.677, "c_ang": 5.677, "alpha": 90.0, "beta": 90.0, "gamma": 90.0}, "bulk_modulus_at_fixed_shape_and_sites_GPa": 72, "unstrained_gap_eV": 0.36}, "structures_r2SCAN": {"about": "The atoms are those nearest the guest, in Å from it, with z along the fault's normal.", "cell_ang": [[12.042, -6.952, 0.0], [0.0, 13.905, 0.0], [0.0, 0.0, 22.987]], "at_a_height_of_-1.23_ang": ["Te 0.000 0.000 0.000", "Ge 0.192 0.111 2.666", "Ge 0.185 2.554 -0.810", "Ge 2.305 -1.117 -0.810", "Ge -2.873 -1.659 -1.227", "Ge -1.839 -3.435 0.063", "Ge -3.894 0.125 0.063", "Ge -1.837 -1.060 -3.312", "Ge -1.870 1.268 3.344", "Ge 0.163 -2.254 3.344", "Ge 2.167 -3.413 0.055", "Ge -1.872 3.583 0.055", "Ge 0.189 0.109 -4.072", "Ge 0.181 2.435 -3.283", "Ge 2.199 -1.060 -3.283", "Ge 2.216 3.590 0.068", "Ge 4.217 0.124 0.068", "Ge 2.224 1.284 3.354"], "at_the_reference": ["Te 0.000 0.000 0.000", "Ge -0.005 -2.586 -0.922", "Ge -2.243 1.289 -0.922", "Ge 2.237 1.292 -0.935", "Ge -0.020 -0.012 2.758", "Ge 2.020 3.529 0.010", "Ge 4.066 -0.015 0.010", "Ge 2.045 -3.518 0.012", "Ge -2.025 3.530 0.012", "Ge -2.053 -3.515 0.013", "Ge -4.071 -0.020 0.013", "Ge 2.038 -1.189 3.323", "Ge -0.010 2.359 3.323", "Ge -0.006 -2.336 -3.343", "Ge -2.026 1.163 -3.343", "Ge 2.022 1.168 -3.353", "Ge -2.066 -1.193 3.330"]}, "notes_on_the_results": {"doubts": ["In HSE06 the DFT code warned of gap_may_close. That is a numerical caution on a cell with little or no gap, and not a finding.", "The two farthest sites differ by 0.065 eV, or 26% of the largest energy near the fault, so the reference is that uncertain.", "The lowest form found isn't the same at every site, so a lower one may have been missed at some."]}, "run_times": ["r²SCAN relaxation of the perfect crystal, in the DFT code (2 atoms): 8 s on 8 vCPUs (AMD EPYC).", "r²SCAN relaxation of a fault, with single points of it and of the perfect crystal, in the DFT code (14 atoms): 50 s on 16 vCPUs (AMD EPYC).", "a search of a guest's sites and forms on the learned potential PET-MAD (168 atoms): 153 s on 16 vCPUs (AMD EPYC).", "r²SCAN runs of the wide cell without a guest, in the DFT code, 2 runs (168 atoms): 21 to 99 s each on 16 vCPUs (AMD EPYC).", "r²SCAN relaxation and single point of a guest at one site, in the DFT code, 42 runs (168 atoms): 588 to 897 s each on 16 vCPUs (AMD EPYC).", "HSE06 single points on r²SCAN's structures, in the DFT code (168 atoms): 73 s on one H100.", "PBEsol search for the perfect crystal's volume, in the DFT code (2 atoms): 3 s on 8 vCPUs (AMD EPYC).", "PBEsol single points on r²SCAN's structures, in the DFT code, 4 runs (168 atoms): 175 to 212 s each on 16 vCPUs (AMD EPYC)."]}